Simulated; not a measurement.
{"material": "Pnma SrV₂O₆(001) on P4/nmm SnO(001)", "family": "junctions of semiconductors and insulators", "design": {"substrate": "SnO", "film": "SrV2O6", "fit": 1}, "method": "One abrupt interface between two stoichiometric slabs in vacuum, at 0 K, with the film strained to the substrate. Indices are on the axes of each space group's standard setting. Each crystal was relaxed beforehand in r²SCAN+rVV10 in VASP. The learned potential PET-MAD ranked its faces and endings, and with D3 chose the arrangement, and but for magnetic metals and some other magnets set the film's thinning and inner displacements and each slab's far face, which DFT holds as they are. r²SCAN+rVV10 in our DFT code (PAW, 480 eV, dipole correction) relaxed up to 6 Å on each side of the interface, and the same atoms of each slab alone, for up to three pairs of endings. The values are those of the pair with the highest work of separation less the cost of its two cuts, which is the potential's less what the bare slabs gain in DFT. Band edges are those of the unstrained bulk crystals in HSE06, plus any spin–orbit shift from r²SCAN in VASP, lined up by the atoms' potentials in each slab's middle, and followed to the interface along any field there.", "check_against_measurements": {"summary": "The valence offsets were compared with published measurements on 103 pairs, whatever face was measured, and the conduction offsets on 40, many of them derived from measured gaps. They were 0.91 and 0.93 eV off (root mean square). Half of the valence offsets were within 0.38 eV, but 19 missed by over 1 eV, and the worst by 3.9 eV. Sorted afterwards, those with a face that is said to be made neutral by a partly filled plane, or with a warning of a field, did no better than predicting no change, and those with a gap of over 6 eV were about 1.2 eV off. The work and the dipole are unchecked. About a fifth of the library was added after this comparison: most of its magnets, ordered alloys and semimetals, every crystal of over 24 atoms, and those with Pr, Nd or a noble gas.", "properties": {"valence offset": {"bar": "missed, with a mean error in a change of 0.92 eV, against a bar of 0.35 and 1.76 for predicting no change", "least_change_taken_as_resolved": "0.95 eV"}, "conduction offset": {"bar": "missed, with a mean error in a change of 0.70 eV, against a bar of 0.35 and 1.42 for predicting no change", "least_change_taken_as_resolved": "0.95 eV"}}}, "warnings": ["Only those faces of SrV₂O₆ that have small cells were tried, so it may have one of lower energy.", "Nothing tests how far the two crystals would react in time, or whether this interface could be grown. Other faces, endings or oxygen contents can give very different values."], "caution": "Some of these results are doubtful; see the notes after them.", "substrate": {"formula": "SnO", "space_group": "P4/nmm", "lattice_lengths_A": [3.797, 3.797, 4.771], "face": "(001)", "cells_in_the_ending": 1, "outer_planes_before_relaxing": "Sn, O₂ at 1.2 Å, Sn at 2.3 Å", "on_the_relaxed_bare_face": "each element's outermost atom lies at a depth of 0.0 Å for Sn and 1.2 Å for O", "hse06_gap_eV": 0.24, "r2scan_rvv10_gap_without_spin_orbit_coupling_eV": -0.01, "spin_orbit_coupling_included": true, "bare_ionisation_energy_eV": 4.37, "bare_electron_affinity_eV": 4.13}, "film": {"formula": "SrV2O6", "space_group": "Pnma", "lattice_lengths_A": [9.663, 3.646, 12.536], "face": "(001)", "cells_in_the_ending": 1, "outer_planes_before_relaxing": "O, VO₂ at 0.7 Å, SrVO at 1.2 Å, O at 2.4 Å", "on_the_relaxed_bare_face": "each element's outermost atom lies at a depth of 0.0 Å for O, 0.8 Å for V and 1.2 Å for Sr", "note": "The lattice lengths are the unstrained crystal's, and the bare levels the strained film's.", "hse06_gap_eV": 4.21, "r2scan_rvv10_gap_without_spin_orbit_coupling_eV": 2.97, "spin_orbit_coupling_included": true, "bare_ionisation_energy_eV": 8.17, "bare_electron_affinity_eV": 3.96}, "fit": "2 cells of SrV₂O₆(001) on 5 of SnO(001), with [010] along [100], in 72.1 Å² and 208 atoms; the film is strained by +4.2% and −1.8% in the plane and −0.7% along its normal", "values": {"valence_offset_eV": -3.45, "conduction_offset_eV": 0.52, "work_of_separation_J_per_m2": 0.27, "shortest_distance_across_A": 3.08, "interface_dipole_eV": 0.35, "alignment": "straddling (type I), with the lower conduction edge in SnO and the higher valence edge in SnO"}, "standard_errors": {}, "definitions": {"valence_offset_eV": "The film's valence edge less the substrate's.", "conduction_offset_eV": "The film's conduction edge less the substrate's.", "work_of_separation_J_per_m2": "The energy to part the interface into two relaxed slabs, with the film still strained.", "shortest_distance_across_A": "The shortest distance between an atom of the substrate and one of the film.", "interface_dipole_eV": "How far joining raises the film's levels against the substrate's, from where a common vacuum level puts them."}, "search": ["the learned potential PET-MAD, with D3's dispersion, relaxed 32 placings, and has a work of separation of 0.32 J/m² for this one", "SnO ends, before relaxing and in one cell of its face, in Sn, O₂ at 1.2 Å, Sn at 2.3 Å", "SrV₂O₆ ends, before relaxing and in one cell of its face, in O, VO₂ at 0.7 Å, SrVO at 1.2 Å, O at 2.4 Å"], "other_endings": [], "bonding": "shortest distance across 3.08 Å (O–Sn, the film's atom first); contacts within 1.17 times their covalent radii and 0.7 Å of both atoms' shortest: none", "structure": {"cell_A": [[3.797, 0.0, 0.0], [0.0, 18.986, 0.0], [0.0, 0.0, 56.0]], "symbols": "Sn O O Sn Sn O O Sn Sn O O Sn Sn O O Sn Sn O O Sn Sn O O Sn Sn O O Sn Sn O O Sn Sn O O Sn Sn O O Sn Sn O O Sn Sn O O Sn Sn O O Sn Sn O O Sn Sn O O Sn Sn O O Sn Sn O O Sn Sn O O Sn Sn O O Sn Sn O O Sn Sn O O Sn Sn O O Sn Sn O O Sn Sn O O Sn Sn O O Sn O O V O O Sr V O O O O V Sr O O V O O O O V O O Sr V O O O O V Sr O O V O O O O V O O Sr V O O O O V Sr O O V O O O O V O O Sr V O O O O V Sr O O V O O O O V O O Sr V O O O O V Sr O O V O O O O V O O Sr V O O O O V Sr O O V O O", "substrate_atoms": 100, "positions_from_the_learned_potential_A": [[3.79, 1.9, 7.0], [3.79, 0.0, 8.17], [1.89, 1.9, 8.17], [1.89, 0.0, 9.32], [0.0, 1.9, 11.91], [0.0, 0.0, 13.06], [1.9, 1.9, 13.06], [1.9, 0.0, 14.21], [0.0, 1.9, 16.68], [0.0, 0.0, 17.83], [1.9, 1.9, 17.83], [1.9, 0.0, 18.98], [0.0, 1.9, 21.45], [0.0, 0.0, 22.6], [1.9, 1.9, 22.6], [1.9, 0.0, 23.75], [0.0, 1.97, 26.62], [0.0, 18.96, 27.61], [1.9, 1.94, 27.82], [1.9, 18.91, 28.79], [3.79, 5.7, 7.0], [3.79, 3.8, 8.17], [1.89, 5.7, 8.17], [1.89, 3.8, 9.32], [0.0, 5.7, 11.91], [0.0, 3.8, 13.06], [1.9, 5.7, 13.06], [1.9, 3.8, 14.21], [0.0, 5.7, 16.68], [0.0, 3.8, 17.83], [1.9, 5.7, 17.83], [1.9, 3.8, 18.98], [0.0, 5.7, 21.45], [0.0, 3.8, 22.6], [1.9, 5.7, 22.6], [1.9, 3.8, 23.75], [0.0, 5.66, 26.44], [0.0, 3.85, 27.74], [1.9, 5.75, 27.54], [1.9, 3.9, 28.92], [3.79, 9.5, 7.0], [3.79, 7.6, 8.17], [1.89, 9.5, 8.17], [1.89, 7.6, 9.32], [0.0, 9.49, 11.91], [0.0, 7.59, 13.06], [1.9, 9.49, 13.06], [1.9, 7.59, 14.21], [0.0, 9.49, 16.68], [0.0, 7.59, 17.83], [1.9, 9.49, 17.83], [1.9, 7.59, 18.98], [0.0, 9.49, 21.45], [0.0, 7.59, 22.6], [1.9, 9.49, 22.6], [1.9, 7.59, 23.75], [0.01, 9.49, 26.21], [0.0, 7.63, 27.41], [1.9, 9.49, 27.29], [1.9, 7.69, 28.59], [3.79, 13.29, 7.0], [3.79, 11.4, 8.17], [1.89, 13.29, 8.17], [1.89, 11.4, 9.32], [0.0, 13.29, 11.91], [0.0, 11.39, 13.06], [1.9, 13.29, 13.06], [1.9, 11.39, 14.21], [0.0, 13.29, 16.68], [0.0, 11.39, 17.83], [1.9, 13.29, 17.83], [1.9, 11.39, 18.98], [0.0, 13.29, 21.45], [0.0, 11.39, 22.6], [1.9, 13.29, 22.6], [1.9, 11.39, 23.75], [0.01, 13.29, 26.28], [0.0, 11.39, 27.32], [1.9, 13.31, 27.41], [1.9, 11.36, 28.55], [3.79, 17.09, 7.0], [3.79, 15.19, 8.17], [1.89, 17.09, 8.17], [1.89, 15.19, 9.32], [0.0, 17.09, 11.91], [0.0, 15.19, 13.06], [1.9, 17.09, 13.06], [1.9, 15.19, 14.21], [0.0, 17.09, 16.68], [0.0, 15.19, 17.83], [1.9, 17.09, 17.83], [1.9, 15.19, 18.98], [0.0, 17.09, 21.45], [0.0, 15.19, 22.6], [1.9, 17.09, 22.6], [1.9, 15.19, 23.75], [0.0, 17.09, 26.42], [0.0, 15.16, 27.52], [1.9, 17.02, 27.54], [1.9, 15.11, 28.64], [3.77, 7.74, 49.0], [1.86, 5.72, 48.46], [3.77, 6.29, 48.2], [3.75, 4.22, 48.09], [1.86, 11.75, 48.16], [3.77, 10.0, 47.77], [1.99, 13.4, 47.72], [3.77, 6.68, 46.63], [1.88, 8.99, 46.35], [1.9, 4.12, 46.09], [3.78, 11.38, 45.76], [1.88, 8.7, 44.72], [3.79, 5.18, 44.64], [1.88, 7.06, 44.43], [3.78, 8.99, 44.32], [3.79, 10.97, 44.2], [1.88, 10.53, 43.94], [3.79, 12.43, 43.36], [1.88, 4.93, 42.88], [3.78, 6.82, 42.28], [1.89, 6.37, 42.01], [1.89, 8.36, 41.93], [3.79, 10.29, 41.84], [1.88, 12.16, 41.63], [3.78, 8.67, 41.51], [1.88, 6.0, 40.43], [3.78, 13.18, 40.12], [3.78, 8.44, 39.88], [1.88, 10.76, 39.57], [3.79, 3.92, 38.49], [1.88, 7.41, 38.38], [3.78, 5.55, 38.17], [1.88, 13.11, 38.07], [1.89, 11.12, 37.99], [3.78, 11.57, 37.73], [1.88, 9.67, 37.14], [3.78, 7.68, 36.65], [1.88, 5.78, 36.07], [3.78, 6.22, 35.82], [3.78, 4.23, 35.7], [1.88, 11.81, 35.57], [3.79, 9.95, 35.44], [1.9, 13.44, 35.27], [3.78, 6.61, 34.25], [1.89, 8.84, 33.96], [1.88, 4.23, 33.67], [3.78, 11.43, 33.41], [1.94, 8.6, 32.34], [3.78, 5.14, 32.29], [1.87, 6.95, 31.96], [3.77, 8.95, 31.93], [3.78, 10.98, 31.87], [1.87, 10.44, 31.62], [3.78, 12.39, 30.98], [3.77, 17.23, 49.0], [1.86, 15.21, 48.46], [3.77, 15.78, 48.2], [3.75, 13.72, 48.09], [1.86, 2.26, 48.16], [3.77, 0.5, 47.77], [1.99, 3.91, 47.72], [3.77, 16.17, 46.63], [1.88, 18.48, 46.35], [1.9, 13.62, 46.09], [3.78, 1.89, 45.76], [1.88, 18.19, 44.72], [3.79, 14.68, 44.64], [1.88, 16.55, 44.43], [3.78, 18.48, 44.32], [3.79, 1.48, 44.2], [1.88, 1.04, 43.94], [3.79, 2.94, 43.36], [1.88, 14.42, 42.88], [3.78, 16.31, 42.28], [1.89, 15.86, 42.01], [1.89, 17.86, 41.93], [3.79, 0.8, 41.84], [1.88, 2.67, 41.63], [3.78, 18.16, 41.51], [1.88, 15.5, 40.43], [3.78, 3.69, 40.12], [3.78, 17.93, 39.88], [1.88, 1.27, 39.57], [3.79, 13.41, 38.49], [1.88, 16.9, 38.38], [3.78, 15.04, 38.17], [1.88, 3.62, 38.07], [1.89, 1.63, 37.99], [3.78, 2.07, 37.73], [1.88, 0.18, 37.14], [3.78, 17.18, 36.65], [1.88, 15.28, 36.05], [3.78, 15.72, 35.8], [3.78, 13.73, 35.66], [1.89, 2.31, 35.59], [3.78, 0.48, 35.45], [1.86, 3.95, 35.31], [3.78, 16.13, 34.23], [1.88, 18.34, 34.01], [1.88, 13.73, 33.63], [3.79, 2.07, 33.41], [1.89, 18.15, 32.38], [3.78, 14.68, 32.25], [1.88, 16.52, 31.94], [3.78, 18.51, 31.98], [3.79, 1.51, 31.9], [1.88, 1.01, 31.69], [3.78, 2.83, 30.86]], "relaxed_positions_A": [[3.79, 1.9, 7.0], [3.79, 0.0, 8.17], [1.89, 1.9, 8.17], [1.89, 0.0, 9.32], [0.0, 1.9, 11.91], [0.0, 0.0, 13.06], [1.9, 1.9, 13.06], [1.9, 0.0, 14.21], [0.0, 1.9, 16.68], [0.0, 0.0, 17.83], [1.9, 1.9, 17.83], [1.9, 0.0, 18.98], [0.0, 1.9, 21.45], [0.0, 0.0, 22.6], [1.9, 1.9, 22.6], [1.9, 0.0, 23.75], [-0.0, 1.96, 26.5], [-0.0, 18.97, 27.51], [1.9, 1.96, 27.71], [1.9, 18.92, 28.69], [3.79, 5.7, 7.0], [3.79, 3.8, 8.17], [1.89, 5.7, 8.17], [1.89, 3.8, 9.32], [0.0, 5.7, 11.91], [0.0, 3.8, 13.06], [1.9, 5.7, 13.06], [1.9, 3.8, 14.21], [0.0, 5.7, 16.68], [0.0, 3.8, 17.83], [1.9, 5.7, 17.83], [1.9, 3.8, 18.98], [0.0, 5.7, 21.45], [0.0, 3.8, 22.6], [1.9, 5.7, 22.6], [1.9, 3.8, 23.75], [-0.0, 5.68, 26.28], [0.0, 3.87, 27.6], [1.9, 5.74, 27.39], [1.9, 3.93, 28.76], [3.79, 9.5, 7.0], [3.79, 7.6, 8.17], [1.89, 9.5, 8.17], [1.89, 7.6, 9.32], [0.0, 9.49, 11.91], [0.0, 7.59, 13.06], [1.9, 9.49, 13.06], [1.9, 7.59, 14.21], [0.0, 9.49, 16.68], [0.0, 7.59, 17.83], [1.9, 9.49, 17.83], [1.9, 7.59, 18.98], [0.0, 9.49, 21.45], [0.0, 7.59, 22.6], [1.9, 9.49, 22.6], [1.9, 7.59, 23.75], [0.0, 9.5, 26.14], [0.0, 7.63, 27.33], [1.9, 9.49, 27.25], [1.9, 7.67, 28.48], [3.79, 13.29, 7.0], [3.79, 11.4, 8.17], [1.89, 13.29, 8.17], [1.89, 11.4, 9.32], [0.0, 13.29, 11.91], [0.0, 11.39, 13.06], [1.9, 13.29, 13.06], [1.9, 11.39, 14.21], [0.0, 13.29, 16.68], [0.0, 11.39, 17.83], [1.9, 13.29, 17.83], [1.9, 11.39, 18.98], [0.0, 13.29, 21.45], [0.0, 11.39, 22.6], [1.9, 13.29, 22.6], [1.9, 11.39, 23.75], [0.0, 13.3, 26.2], [-0.0, 11.4, 27.28], [1.9, 13.31, 27.34], [1.9, 11.38, 28.49], [3.79, 17.09, 7.0], [3.79, 15.19, 8.17], [1.89, 17.09, 8.17], [1.89, 15.19, 9.32], [0.0, 17.09, 11.91], [0.0, 15.19, 13.06], [1.9, 17.09, 13.06], [1.9, 15.19, 14.21], [0.0, 17.09, 16.68], [0.0, 15.19, 17.83], [1.9, 17.09, 17.83], [1.9, 15.19, 18.98], [0.0, 17.09, 21.45], [0.0, 15.19, 22.6], [1.9, 17.09, 22.6], [1.9, 15.19, 23.75], [0.0, 17.1, 26.31], [0.0, 15.17, 27.43], [1.9, 17.03, 27.45], [1.9, 15.13, 28.55], [3.77, 7.72, 49.02], [1.86, 5.7, 48.49], [3.77, 6.27, 48.22], [3.75, 4.21, 48.11], [1.86, 11.74, 48.18], [3.78, 9.98, 47.79], [2.0, 13.39, 47.75], [3.77, 6.67, 46.66], [1.88, 8.98, 46.37], [1.9, 4.11, 46.11], [3.79, 11.37, 45.78], [1.88, 8.68, 44.75], [3.79, 5.17, 44.66], [1.88, 7.05, 44.45], [3.78, 8.97, 44.34], [3.79, 10.96, 44.22], [1.89, 10.52, 43.97], [3.79, 12.42, 43.38], [1.89, 4.91, 42.9], [3.79, 6.81, 42.3], [1.89, 6.36, 42.04], [1.89, 8.35, 41.96], [3.79, 10.28, 41.87], [1.89, 12.14, 41.65], [3.78, 8.65, 41.54], [1.89, 5.99, 40.46], [3.79, 13.17, 40.15], [3.79, 8.42, 39.91], [1.89, 10.75, 39.6], [3.79, 3.91, 38.51], [1.89, 7.4, 38.4], [3.79, 5.54, 38.19], [1.89, 13.1, 38.09], [1.89, 11.11, 38.02], [3.78, 11.55, 37.75], [1.88, 9.66, 37.16], [3.78, 7.67, 36.67], [1.89, 5.78, 36.08], [3.78, 6.22, 35.82], [3.78, 4.23, 35.72], [1.88, 11.8, 35.6], [3.79, 9.92, 35.42], [1.89, 13.44, 35.28], [3.78, 6.62, 34.26], [1.9, 8.84, 33.99], [1.88, 4.23, 33.68], [3.77, 11.43, 33.43], [1.96, 8.59, 32.37], [3.77, 5.16, 32.26], [1.86, 6.94, 31.99], [3.76, 8.93, 31.96], [3.77, 10.97, 31.88], [1.86, 10.41, 31.63], [3.77, 12.38, 30.99], [3.77, 17.22, 49.02], [1.86, 15.2, 48.49], [3.77, 15.77, 48.22], [3.75, 13.7, 48.11], [1.86, 2.24, 48.18], [3.78, 0.49, 47.79], [2.0, 3.89, 47.75], [3.77, 16.16, 46.66], [1.88, 18.47, 46.37], [1.9, 13.6, 46.11], [3.79, 1.88, 45.78], [1.88, 18.18, 44.75], [3.79, 14.66, 44.66], [1.88, 16.54, 44.45], [3.78, 18.47, 44.34], [3.79, 1.47, 44.22], [1.89, 1.03, 43.97], [3.79, 2.92, 43.38], [1.89, 14.41, 42.9], [3.79, 16.3, 42.3], [1.89, 15.85, 42.04], [1.89, 17.84, 41.96], [3.79, 0.78, 41.87], [1.89, 2.65, 41.65], [3.78, 18.15, 41.54], [1.89, 15.48, 40.46], [3.79, 3.67, 40.15], [3.79, 17.92, 39.91], [1.89, 1.25, 39.6], [3.79, 13.4, 38.51], [1.89, 16.89, 38.4], [3.79, 15.03, 38.19], [1.89, 3.61, 38.09], [1.89, 1.61, 38.02], [3.78, 2.06, 37.75], [1.88, 0.16, 37.16], [3.78, 17.16, 36.67], [1.88, 15.27, 36.07], [3.79, 15.72, 35.81], [3.78, 13.73, 35.7], [1.89, 2.31, 35.62], [3.78, 0.46, 35.44], [1.87, 3.94, 35.31], [3.78, 16.12, 34.25], [1.89, 18.32, 34.06], [1.89, 13.72, 33.65], [3.78, 2.05, 33.45], [1.9, 18.13, 32.42], [3.78, 14.69, 32.23], [1.88, 16.51, 31.97], [3.78, 18.48, 32.03], [3.78, 1.49, 31.93], [1.88, 0.97, 31.72], [3.78, 2.82, 30.92]], "largest_force_eV_per_A": 0.04}, "notes_on_the_results": {"warnings": ["r²SCAN all but closes SnO's gap, so its edges are less sure."]}, "run_times": ["structure search with the learned potential PET-MAD and D3 (208 atoms): 1,106 s on 16 vCPUs (AMD EPYC).", "r²SCAN+rVV10 potentials and edges of a bulk crystal in our DFT code, 2 runs (4 to 36 atoms): 7 to 26 s each on 16 vCPUs (Intel Xeon).", "HSE06 band edges of a bulk crystal in our DFT code (4 atoms): 8 s on 16 vCPUs (AMD EPYC).", "HSE06 band edges of a bulk crystal in our DFT code (36 atoms): 17 s on 60 vCPUs (AMD EPYC).", "r²SCAN+rVV10 relaxation of a slab in our DFT code, 3 runs (100 to 208 atoms): 257 to 1,140 s each on 16 vCPUs (Intel Xeon).", "r²SCAN+rVV10 single point of a slab in our DFT code (208 atoms): 301 s on 60 vCPUs (Intel Xeon).", "r²SCAN+rVV10 single point of a slab in our DFT code, 2 runs (100 to 108 atoms): 95 to 138 s each on 16 vCPUs (Intel Xeon)."]}